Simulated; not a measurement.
{"series": "Adsorption of the compounds MCl4 on amorphous SiO₂ with 4.1 Si–CH₃ per nm², beyond DFT", "what_changes": "the central atom M", "about": "These values are gathered from the members' own records, and the series may have further members that aren't given here. A pair of members is compared in the methods that have both. The methods disagree on it if two put it in opposite orders, each by more than any stated margin, and it's otherwise too close to tell if one is within that margin. Signs are counted likewise. A percentage is null where the mean size is within the margin. Agreement between methods doesn't show that they're right.", "quantities": [{"quantity": "adsorption energy, in eV", "methods_and_checks": ["Plane-wave PAW DFT, with one adsorbate in a periodic slab's cell. A learned potential proposed the poses, r²SCAN+rVV10 relaxed the best, and the other functionals took its lowest structure, which they relaxed again on metals and left as it was elsewhere, so another form may be lower in them. Each value is for the lowest structure found in which the adsorbate stays whole, counted from the clean slab and the free adsorbate, and is negative for binding. A member that reacted in every start, or in effect in its lowest structure, is missing. Reactions weren't searched for and no barrier was calculated, so a member with no remark on a lower product may be only metastable too. Members can also differ in their cell, as each one's coverage shows, and unlike surfaces in their slab's thickness and in how fully they're ended. The methods beyond DFT are single points on r²SCAN+rVV10's structures. The RPA takes the whole slab and PBEsol's orbitals, and rSE adds renormalised single excitations. A CCSD(T)-corrected value is RPA+rSE's on the slab, or failing that r²SCAN+rVV10's, plus CCSD(T)'s difference from it on a capped cluster."], "members": [{"member": "SiCl4", "note": "0.7 per nm²; no bond to the surface, reaching below the outermost atoms; the search also met a lower product of a reaction, at -1.76 eV in r²SCAN+rVV10; in r²SCAN+rVV10 its class is unchecked against measurements; in CCSD(T) its class is unchecked against measurements", "CCSD(T)-corrected": -0.39, "RPA+rSE": -0.39, "RPA": -0.31, "r²SCAN+rVV10": -0.4, "rev-vdW-DF2": -0.38, "RPBE-D3": -0.43, "HSE06-D3": -0.55, "ωB97M-V": -0.46}, {"member": "HfCl4", "note": "0.7 per nm²; Hf bonded to the surface's O at 2.35 Å; the search also met a lower product of a reaction, at -1.33 eV in r²SCAN+rVV10; in r²SCAN+rVV10 its class is unchecked against measurements; in CCSD(T) its class is unchecked against measurements", "CCSD(T)-corrected": -0.9, "RPA+rSE": -0.97, "RPA": -0.75, "r²SCAN+rVV10": -0.93, "rev-vdW-DF2": -0.76, "RPBE-D3": -0.64, "HSE06-D3": -1.05, "ωB97M-V": -1.07}], "agreement": {"margin": 0.05, "all methods": {"on_each_member's_sign": {"agree": 2, "disagree": 0}, "on_each_pair's_order": {"agree": 1, "disagree": 0}}, "RPA+rSE against CCSD(T)-corrected": {"on_each_member's_sign": {"agree": 2, "disagree": 0}, "on_each_pair's_order": {"agree": 1, "disagree": 0}, "mean_difference": -0.035, "mean_absolute_difference_as_percent_of_the_mean_size": 5.4, "mean_absolute_difference_in_changes_between_members_as_percent_of_their_mean_size": 13.7}, "RPA against CCSD(T)-corrected": {"on_each_member's_sign": {"agree": 2, "disagree": 0}, "on_each_pair's_order": {"agree": 1, "disagree": 0}, "mean_difference": 0.115, "mean_absolute_difference_as_percent_of_the_mean_size": 17.8, "mean_absolute_difference_in_changes_between_members_as_percent_of_their_mean_size": 13.7}, "r²SCAN+rVV10 against CCSD(T)-corrected": {"on_each_member's_sign": {"agree": 2, "disagree": 0}, "on_each_pair's_order": {"agree": 1, "disagree": 0}, "mean_difference": -0.02, "mean_absolute_difference_as_percent_of_the_mean_size": 3.1, "mean_absolute_difference_in_changes_between_members_as_percent_of_their_mean_size": 3.9}, "rev-vdW-DF2 against CCSD(T)-corrected": {"on_each_member's_sign": {"agree": 2, "disagree": 0}, "on_each_pair's_order": {"agree": 1, "disagree": 0}, "mean_difference": 0.075, "mean_absolute_difference_as_percent_of_the_mean_size": 11.6, "mean_absolute_difference_in_changes_between_members_as_percent_of_their_mean_size": 25.5}, "RPBE-D3 against CCSD(T)-corrected": {"on_each_member's_sign": {"agree": 2, "disagree": 0}, "on_each_pair's_order": {"agree": 1, "disagree": 0}, "mean_difference": 0.11, "mean_absolute_difference_as_percent_of_the_mean_size": 23.3, "mean_absolute_difference_in_changes_between_members_as_percent_of_their_mean_size": 58.8}, "HSE06-D3 against CCSD(T)-corrected": {"on_each_member's_sign": {"agree": 2, "disagree": 0}, "on_each_pair's_order": {"agree": 1, "disagree": 0}, "mean_difference": -0.155, "mean_absolute_difference_as_percent_of_the_mean_size": 24.0, "mean_absolute_difference_in_changes_between_members_as_percent_of_their_mean_size": 2.0}, "ωB97M-V against CCSD(T)-corrected": {"on_each_member's_sign": {"agree": 2, "disagree": 0}, "on_each_pair's_order": {"agree": 1, "disagree": 0}, "mean_difference": -0.12, "mean_absolute_difference_as_percent_of_the_mean_size": 18.6, "mean_absolute_difference_in_changes_between_members_as_percent_of_their_mean_size": 19.6}}}]}